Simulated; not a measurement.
{"reaction": "MoHCp(CO)3 + Zn(C2H5)2 → Mo(C2H5)Cp(CO)3 + ZnH(C2H5)", "what": "Exchange of ligands in the gas: H on Mo changes places with C2H5 on the Zn of Zn(C2H5)2.", "abbreviations": {"Cp": "cyclopentadienyl, C5H5"}, "about": "One reaction of two uncharged molecules in the gas. The first is a precursor for atomic layer or chemical vapour deposition, a fragment of one or the product of its earlier exchanges, and the other a co-reactant, etchant, by-product or radical that it may meet. Such reactions run where doses overlap, and are only analogues of those on a surface. The reaction was listed by rule, so the same pair may react faster in another way, and its molecules may never have been made. Each is taken as a monomer, though some, such as BH3 and many of Al's, dimerise. Formulas show which atoms are joined, and no multiple bonds.", "method": {"program": "PySCF 2.15.1, in Gaussian basis sets with density fitting. Elements beyond Kr have scalar-relativistic core potentials, and lighter ones no relativity.", "search": "The learned potential OrbMol-v2 searched each molecule's shapes, conformers and spins. It sought the path from random guesses with the bonds half made, and by drawing the free molecules together, and followed each saddle down on both sides. Isomers of one complex are taken to interconvert freely.", "structures": "The lowest few forms of each molecule and the lowest path's saddles were relaxed in ωB97X-D3(BJ), in def2-TZVP with def2-SVP on C and H. So were that path's intermediates, and the reactants' complex and the deepest one where the potential binds them by over 34 kJ/mol, in one whole spin. That functional also gave the harmonic vibrations (by finite differences), the dipoles, the Mayer bond orders and the Hirshfeld charges, whose free atoms are spherical, spin-restricted Hartree–Fock ones.", "energies": "Single points on those structures in def2-TZVPD, with no counterpoise correction. ωB97M-V is the main method, and each molecule has the spin that is lowest in it. Open shells are unrestricted, and so is a singlet saddle, pair's complex or molecule with a partly filled d shell, where ωB97X-D3(BJ) finds that lower. Those states were tested for stability only in that functional, from which the others start. The d⁰ molecules of Cr, Ru and Os were tested too, unless a doubt says otherwise, but are taken as open shells only where all four functionals prefer that by 8 kJ/mol or more, since exact exchange favours it. Other singlet molecules are restricted and untested. r²SCAN has no exact exchange, and usually puts barriers too low. Spin–orbit coupling is left out, but for the levels of free O, OH and halogen atoms, which are from separate first-order PBE0 runs in our DFT code.", "thermal_terms": "Ideal gases at 1 bar, of rigid rotors with unscaled harmonic vibrations, each in one conformer. The entropy of modes under about 100 cm⁻¹ is damped by Grimme's formula. All the methods share these terms.", "rates": "Transition-state theory from the free reactants over each saddle, with Eckart's tunnelling. That is in series with their meeting, as hard spheres 5 Å across, and with the products' parting, by detailed balance with such a meeting (or for a single product, with its falling apart at kT/h). They're forward rates, in the limit of high pressure, with any complex in a steady state. An error of 10 kJ/mol changes one eightfold at 300 °C. The shared entropies' error can be tenfold too, and isn't in the spread."}, "known_errors": ["Against measurements on small molecules, ωB97M-V missed three of our five marks. Its reaction enthalpies are off by 7 kJ/mol on average (8%) in 27 cases with no transition metal, which passed, and by 20 (24%) in 14 with one, which missed. Its 16 rates of abstraction are off threefold on average, which passed. Its 12 other rates are off twentyfold, and their changes between like cases by 106%, which missed. The worst are its only two of transition metals: Ti(NMe2)4 with NH3 is ten million times too slow, for no known reason, and Fe(CO)4 with H2, which changes spin, 20,000 times too fast. Its 20 activation energies are off by 7 kJ/mol (42%), which missed. In that order CCSD(T), which lacks that Ti case, is off by 6%, 16%, elevenfold, eightfold and 21%. Four more cases have no calculated rate. Nearly all the rates are of silanes and germanes, and none is of Mo, W, Ru, Rh or Ir, nor of an exchange between centres, a silylation, an addition to an oxo or a transfer of O.", "In 47 random cases with a rate, most of them small, a separate search from other random starts gave one over ten times higher in 1 (2%), by 300,000 times, and over ten times lower in 2.", "DFT refines only the potential's lowest saddle for a stage, unless that fails. "], "molecules": {"MoHCp(CO)3": {"spin": "singlet", "reacting_bonds": ["Mo–H 1.70 Å, order 0.72"], "charges_e": ["Mo +0.30"], "dipole_D": 3.69, "symmetry_number": 1}, "Zn(C2H5)2": {"spin": "singlet", "reacting_bonds": ["Zn–C 1.96 Å, order 0.97"], "charges_e": ["Zn +0.48"], "dipole_D": 0.13, "symmetry_number": 2}, "Mo(C2H5)Cp(CO)3": {"spin": "singlet", "reacting_bonds": ["Mo–C 2.31 Å, order 0.93"], "charges_e": ["Mo +0.34"], "dipole_D": 3.5, "symmetry_number": 1}, "ZnH(C2H5)": {"spin": "singlet", "reacting_bonds": ["Zn–H 1.54 Å, order 0.94"], "charges_e": ["Zn +0.41"], "dipole_D": 0.54, "symmetry_number": 1}}, "reaction_enthalpy_at_298_K_kJ_mol": {"ωB97M-V": 53.5, "PW6B95-D3(BJ)": 52.8, "PBE0-D3(BJ)": 57.7, "r²SCAN-D4": 52.6, "range": "5.1 kJ/mol, 9% of their mean size", "signs": "agree"}, "of_which_zero_point_kJ_mol": 1.3, "reaction_entropy_at_298_K_J_mol_K": -23.5, "ωB97M-V_reaction_free_energy_at_1_bar_kJ_mol": {"100 °C": 61.7, "200 °C": 63.1, "300 °C": 64.5, "400 °C": 65.7}, "paths": [{"whole_spin": "singlet", "tries": 208, "path": "The lowest found. A lower one may exist.", "stages": [{"saddle_between": "the reactants' complex and the products' complex, by descents in DFT", "imaginary_mode_cm-1": "305i", "enthalpy_over_the_free_reactants_at_298_K_kJ_mol": {"ωB97M-V": 189.0, "PW6B95-D3(BJ)": 171.2, "PBE0-D3(BJ)": 180.9, "r²SCAN-D4": 162.0, "range": "27.0 kJ/mol, 15% of their mean size", "signs": "agree"}, "of_which_zero_point_kJ_mol": -1.5, "entropy_at_298_K_J_mol_K": -196.2, "parting": ["Mo–H 2.43 Å, order 0.19", "Zn–C 2.21 Å, order 0.41"], "forming": ["Mo–C 3.04 Å, order 0.34", "Zn–H 1.60 Å, order 0.76"], "other_bonds_between_the_two": ["Mo–Zn 2.76 Å, order 0.30"], "charge_on_the_first_reactants_atoms_e": 0.12, "structure_Å": "Mo 0.00 0.00 0.00; C 0.07 -1.16 1.95; H 0.11 -2.24 1.93; C 1.20 -0.28 2.03; H 2.25 -0.58 2.06; C 0.71 1.05 2.14; H 1.32 1.94 2.19; C -0.70 1.02 2.05; H -1.36 1.88 2.10; C -1.10 -0.35 1.96; H -2.13 -0.72 1.95; C 1.35 -1.02 -1.10; O 2.08 -1.72 -1.64; C -1.42 0.92 -1.08; O -2.24 1.45 -1.68; C -0.99 -1.53 -0.69; O -1.58 -2.44 -1.08; H 0.92 2.25 -0.03; Zn 2.04 1.59 -0.96; C 0.96 0.87 -2.75; H 0.09 0.28 -3.04; H 1.85 0.42 -3.21; C 0.80 2.34 -3.14; H -0.13 2.78 -2.76; H 1.63 2.99 -2.78; H 0.81 2.46 -4.24; C 4.01 1.43 -1.16; H 4.48 2.43 -1.17; H 4.25 0.99 -2.15; C 4.63 0.58 -0.05; H 4.45 1.02 0.95; H 5.73 0.47 -0.15; H 4.22 -0.44 -0.03"}], "lowest_complexes_found": [{"what": "the reactants' complex", "enthalpy_over_the_free_reactants_at_298_K_kJ_mol": {"ωB97M-V": -24.5, "PW6B95-D3(BJ)": -27.3, "PBE0-D3(BJ)": -23.8, "r²SCAN-D4": -23.6, "range": "3.7 kJ/mol, 15% of their mean size", "signs": "agree"}, "entropy_at_298_K_J_mol_K": -181.5, "parting": ["Mo–H 1.70 Å, order 0.71", "Zn–C 1.97 Å, order 0.97"], "forming": ["Mo–C 4.28 Å, order 0.00", "Zn–H 2.25 Å, order 0.07"], "charge_on_the_first_reactants_atoms_e": 0.08}]}], "rates": {"°C": [100, 200, 300, 400], "log10_rate_constant_cm3_per_molecule_and_s": {"ωB97M-V": [-43.2, -37.4, -33.7, -31.0], "PW6B95-D3(BJ)": [-40.7, -35.5, -32.0, -29.6], "PBE0-D3(BJ)": [-42.0, -36.5, -32.9, -30.3], "r²SCAN-D4": [-39.4, -34.4, -31.2, -28.9], "range": [3.8, 3.0, 2.5, 2.1]}, "ωB97M-V_log10_chance_per_collision": [-33.5, -27.9, -24.1, -21.5], "ωB97M-V_limited_at_300_°C_by": "a saddle", "ωB97M-V_tunnelling_factor_at_the_highest_saddle": [1.1, 1.0, 1.0, 1.0]}, "doubts": ["Some of these results are doubtful; see the notes after them."], "notes_on_the_results": {"doubts": ["DFT didn't confirm the potential's lowest saddle for a stage of the singlet path, so the one given is from its next, which was up to 39 kJ/mol higher."]}, "run_times": ["search over shapes, conformers and spins, with the learned potential OrbMol-v2, 4 runs (9 to 24 atoms): 17 to 256 s each on 4 vCPUs (AMD EPYC).", "ωB97X-D3(BJ) relaxations and vibrations, and single points in four functionals, in PySCF, 2 runs (15 to 18 atoms): 303 to 3,299 s each on 8 vCPUs (AMD EPYC).", "ωB97X-D3(BJ) relaxations and vibrations, and single points in four functionals, in PySCF (24 atoms): 3,381 s on 16 vCPUs (AMD EPYC).", "ωB97X-D3(BJ) relaxations and vibrations, and single points in four functionals, in PySCF (9 atoms): 127 s on 4 vCPUs (AMD EPYC).", "search for a reaction's path, with the learned potential OrbMol-v2, 2 runs (33 atoms): 2,012 to 2,749 s each on 16 vCPUs (AMD EPYC, Intel Xeon).", "ωB97X-D3(BJ) saddle search and vibrations, and single points in four functionals, in PySCF (33 atoms): 32,300 s on 32 vCPUs (AMD EPYC).", "ωB97X-D3(BJ) relaxation of a complex, its vibrations, and single points in four functionals, in PySCF (33 atoms): 7,717 s on 32 vCPUs (AMD EPYC)."]}